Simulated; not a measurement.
{"material": "Pmn2₁ Te₂SO₇(010) on P4₂/mnm TiO₂(100)", "family": "junctions of semiconductors and insulators", "design": {"substrate": "TiO2", "film": "Te2SO7", "fit": 1}, "method": "One abrupt interface between two stoichiometric slabs in vacuum, at 0 K, with the film strained to the substrate. Indices are on the axes of each space group's standard setting. Each crystal was relaxed beforehand in r²SCAN+rVV10 in VASP. The learned potential PET-MAD ranked its faces and endings, and with D3 chose the arrangement, and but for magnetic metals and some other magnets set the film's thinning and inner displacements and each slab's far face, which DFT holds as they are. r²SCAN+rVV10 in our DFT code (PAW, 480 eV, dipole correction) relaxed up to 6 Å on each side of the interface, and the same atoms of each slab alone, for up to three pairs of endings. The values are those of the pair with the highest work of separation less the cost of its two cuts, which is the potential's less what the bare slabs gain in DFT. Band edges are those of the unstrained bulk crystals in HSE06, plus any spin–orbit shift from r²SCAN in VASP, lined up by the atoms' potentials in each slab's middle, and followed to the interface along any field there.", "check_against_measurements": {"summary": "The valence offsets were compared with published measurements on 103 pairs, whatever face was measured, and the conduction offsets on 40, many of them derived from measured gaps. They were 0.91 and 0.93 eV off (root mean square). Half of the valence offsets were within 0.38 eV, but 19 missed by over 1 eV, and the worst by 3.9 eV. Sorted afterwards, those with a face that is said to be made neutral by a partly filled plane, or with a warning of a field, did no better than predicting no change, and those with a gap of over 6 eV were about 1.2 eV off. The work and the dipole are unchecked. About a fifth of the library was added after this comparison: most of its magnets, ordered alloys and semimetals, every crystal of over 24 atoms, and those with Pr, Nd or a noble gas.", "properties": {"valence offset": {"bar": "missed, with a mean error in a change of 0.92 eV, against a bar of 0.35 and 1.76 for predicting no change", "least_change_taken_as_resolved": "0.95 eV"}, "conduction offset": {"bar": "missed, with a mean error in a change of 0.70 eV, against a bar of 0.35 and 1.42 for predicting no change", "least_change_taken_as_resolved": "0.95 eV"}}}, "warnings": ["Nothing tests how far the two crystals would react in time, or whether this interface could be grown. Other faces, endings or oxygen contents can give very different values."], "substrate": {"formula": "TiO2", "space_group": "P4_2/mnm", "lattice_lengths_A": [4.587, 4.587, 2.957], "face": "(100)", "cells_in_the_ending": 1, "outer_planes_before_relaxing": "O, Ti at 0.9 Å, O at 1.8 Å, O at 2.3 Å", "on_the_relaxed_bare_face": "each element's outermost atom lies at a depth of 0.0 Å for O and 1.0 Å for Ti", "hse06_gap_eV": 3.37, "r2scan_rvv10_gap_without_spin_orbit_coupling_eV": 2.21, "spin_orbit_coupling_included": false, "bare_ionisation_energy_eV": 8.38, "bare_electron_affinity_eV": 5.0}, "film": {"formula": "Te2SO7", "space_group": "Pmn2_1", "lattice_lengths_A": [8.824, 6.931, 4.598], "face": "(010)", "cells_in_the_ending": 1, "outer_planes_before_relaxing": "O, SO₂ at 1.5 Å, O at 2.4 Å", "on_the_relaxed_bare_face": "each element's outermost atom lies at a depth of 0.0 Å for O, 1.3 Å for S and 3.3 Å for Te", "note": "The lattice lengths are the unstrained crystal's, and the bare levels the strained film's.", "hse06_gap_eV": 4.83, "r2scan_rvv10_gap_without_spin_orbit_coupling_eV": 4.11, "spin_orbit_coupling_included": true, "bare_ionisation_energy_eV": 9.13, "bare_electron_affinity_eV": 4.31}, "fit": "1 cell of Te₂SO₇(010) on 3 of TiO₂(100), with [001] along [010], in 40.7 Å² and 132 atoms; the film is strained by +0.5% and −0.2% in the plane and −0.6% along its normal", "values": {"valence_offset_eV": -1.83, "conduction_offset_eV": -0.38, "work_of_separation_J_per_m2": 0.32, "shortest_distance_across_A": 2.22, "interface_dipole_eV": -1.08, "alignment": "staggered (type II), with the lower conduction edge in Te₂SO₇ and the higher valence edge in TiO₂"}, "standard_errors": {}, "definitions": {"valence_offset_eV": "The film's valence edge less the substrate's.", "conduction_offset_eV": "The film's conduction edge less the substrate's.", "work_of_separation_J_per_m2": "The energy to part the interface into two relaxed slabs, with the film still strained.", "shortest_distance_across_A": "The shortest distance between an atom of the substrate and one of the film.", "interface_dipole_eV": "How far joining raises the film's levels against the substrate's, from where a common vacuum level puts them."}, "search": ["the learned potential PET-MAD, with D3's dispersion, relaxed 32 placings, and has a work of separation of 0.35 J/m² for this one", "TiO₂ ends, before relaxing and in one cell of its face, in O, Ti at 0.9 Å, O at 1.8 Å, O at 2.3 Å", "Te₂SO₇ ends, before relaxing and in one cell of its face, in O, SO₂ at 1.5 Å, O at 2.4 Å"], "other_endings": [], "bonding": "shortest distance across 2.22 Å (O–Ti, the film's atom first); contacts within 1.17 times their covalent radii and 0.7 Å of both atoms' shortest: O–Ti 2.5 per nm² at 2.22 Å", "structure": {"cell_A": [[0.0, 4.587, 0.0], [-8.872, 0.0, 0.0], [0.0, 0.0, 56.0]], "symbols": "O Ti O O Ti O O Ti O O Ti O O Ti O O Ti O O Ti O O Ti O O Ti O O Ti O O Ti O O Ti O O Ti O O Ti O O Ti O O Ti O O Ti O O Ti O O Ti O O Ti O O Ti O O Ti O O Ti O O Ti O O S O O O Te Te O O O O O O Te Te O O O O S S O O O O Te Te O O O O O O Te Te O O O O S S O O O O Te Te O O O O O O Te Te O O O S O", "substrate_atoms": 72, "positions_from_the_learned_potential_A": [[-5.92, 1.71, 7.16], [-4.44, 2.21, 8.13], [-5.91, 3.41, 8.91], [-4.44, 1.0, 9.5], [-5.92, 4.55, 10.37], [-4.44, 3.74, 11.27], [-5.91, 1.45, 11.78], [-4.44, 2.29, 12.69], [-5.91, 3.19, 13.59], [-4.44, 0.9, 14.08], [-5.91, 0.0, 14.98], [-4.44, 3.69, 15.88], [-5.91, 1.4, 16.38], [-4.44, 2.29, 17.27], [-5.91, 3.19, 18.17], [-4.44, 0.9, 18.67], [-5.91, 0.0, 19.57], [-4.44, 3.73, 20.46], [-5.9, 1.43, 20.96], [-4.41, 2.27, 21.91], [-5.94, 3.27, 22.73], [-4.47, 1.07, 23.31], [-5.92, 4.48, 24.08], [-4.47, 3.9, 25.04], [-2.96, 1.71, 7.16], [-1.48, 2.21, 8.13], [-2.95, 3.41, 8.91], [-1.48, 1.0, 9.5], [-2.97, 4.55, 10.37], [-1.48, 3.74, 11.27], [-2.96, 1.45, 11.78], [-1.48, 2.29, 12.69], [-2.96, 3.19, 13.59], [-1.48, 0.9, 14.08], [-2.96, 0.0, 14.98], [-1.48, 3.69, 15.88], [-2.96, 1.4, 16.38], [-1.48, 2.29, 17.27], [-2.96, 3.19, 18.17], [-1.48, 0.9, 18.67], [-2.96, 0.0, 19.57], [-1.48, 3.73, 20.46], [-2.96, 1.43, 20.99], [-1.49, 2.27, 21.92], [-2.95, 3.29, 22.77], [-1.45, 1.08, 23.33], [-2.95, 4.52, 24.22], [-1.44, 3.93, 25.07], [-0.0, 1.71, 7.16], [-7.4, 2.21, 8.13], [-8.87, 3.41, 8.91], [-7.39, 1.0, 9.5], [-0.01, 4.55, 10.37], [-7.39, 3.74, 11.27], [-8.87, 1.45, 11.78], [-7.39, 2.29, 12.69], [0.0, 3.19, 13.59], [-7.39, 0.9, 14.08], [0.0, 0.0, 14.98], [-7.39, 3.69, 15.88], [0.0, 1.4, 16.38], [-7.39, 2.29, 17.27], [0.0, 3.19, 18.17], [-7.39, 0.9, 18.67], [0.0, 0.0, 19.57], [-7.4, 3.73, 20.45], [-0.01, 1.44, 20.96], [-7.39, 2.22, 21.83], [-8.85, 3.27, 22.74], [-7.4, 1.08, 23.29], [-8.86, 4.48, 24.1], [-7.38, 4.06, 25.14], [-7.59, 3.33, 48.84], [-7.59, 3.92, 47.55], [-8.82, 0.19, 47.34], [-6.37, 0.19, 47.33], [-7.6, 2.91, 46.43], [-0.47, 1.35, 45.57], [-5.86, 1.35, 45.55], [-1.18, 4.26, 44.96], [-5.16, 4.26, 44.94], [-7.6, 0.85, 44.88], [-3.17, 3.14, 43.62], [-0.77, 1.96, 43.65], [-5.58, 1.96, 43.63], [-1.39, 3.65, 43.05], [-4.95, 3.65, 43.03], [-7.6, 3.5, 42.06], [-3.15, 0.64, 41.93], [-1.95, 2.57, 41.12], [-4.4, 2.53, 41.12], [-3.16, 1.71, 40.93], [-7.6, 4.01, 40.69], [-8.83, 0.24, 40.49], [-6.39, 0.28, 40.5], [-7.58, 2.94, 39.68], [-3.18, 1.2, 39.56], [-0.51, 1.36, 38.62], [-5.82, 1.39, 38.56], [-1.12, 4.22, 38.06], [-5.32, 4.22, 38.0], [-7.62, 0.9, 38.0], [-3.18, 3.19, 36.72], [-0.89, 1.93, 36.72], [-5.57, 1.93, 36.67], [-1.39, 3.68, 36.16], [-4.94, 3.65, 36.1], [-7.6, 3.5, 35.17], [-3.15, 0.64, 35.04], [-1.95, 2.57, 34.23], [-4.4, 2.53, 34.23], [-3.16, 1.71, 34.04], [-7.6, 4.01, 33.8], [-8.83, 0.24, 33.6], [-6.39, 0.28, 33.61], [-7.58, 2.94, 32.79], [-3.16, 1.2, 32.66], [-0.53, 1.37, 31.75], [-5.84, 1.35, 31.68], [-1.14, 4.25, 31.14], [-5.27, 4.24, 31.05], [-7.63, 0.88, 31.11], [-3.19, 3.22, 29.84], [-0.79, 1.97, 29.83], [-5.61, 1.96, 29.74], [-1.41, 3.67, 29.22], [-4.94, 3.64, 29.13], [-3.13, 0.47, 27.95], [-1.9, 2.49, 27.5], [-4.36, 2.45, 27.42], [-3.11, 1.7, 27.12], [-3.04, 1.47, 25.7]], "relaxed_positions_A": [[-5.92, 1.71, 7.16], [-4.44, 2.21, 8.13], [-5.91, 3.41, 8.91], [-4.44, 1.0, 9.5], [-5.92, 4.55, 10.37], [-4.44, 3.74, 11.27], [-5.91, 1.45, 11.78], [-4.44, 2.29, 12.69], [-5.91, 3.19, 13.59], [-4.44, 0.9, 14.08], [-5.91, 0.0, 14.98], [-4.44, 3.69, 15.88], [-5.91, 1.4, 16.38], [-4.44, 2.29, 17.27], [-5.91, 3.19, 18.17], [-4.44, 0.9, 18.67], [-5.91, 0.0, 19.57], [-4.44, 3.73, 20.47], [-5.91, 1.43, 20.97], [-4.43, 2.28, 21.9], [-5.94, 3.28, 22.74], [-4.47, 1.07, 23.32], [-5.93, 4.5, 24.09], [-4.48, 3.94, 25.07], [-2.96, 1.71, 7.16], [-1.48, 2.21, 8.13], [-2.95, 3.41, 8.91], [-1.48, 1.0, 9.5], [-2.97, 4.55, 10.37], [-1.48, 3.74, 11.27], [-2.96, 1.45, 11.78], [-1.48, 2.29, 12.69], [-2.96, 3.19, 13.59], [-1.48, 0.9, 14.08], [-2.96, 0.0, 14.98], [-1.48, 3.69, 15.88], [-2.96, 1.4, 16.38], [-1.48, 2.29, 17.27], [-2.96, 3.19, 18.17], [-1.48, 0.9, 18.67], [-2.96, 0.0, 19.57], [-1.48, 3.73, 20.47], [-2.96, 1.44, 21.0], [-1.5, 2.28, 21.9], [-2.96, 3.29, 22.78], [-1.47, 1.08, 23.32], [-2.97, 4.53, 24.2], [-1.45, 3.95, 25.09], [-0.0, 1.71, 7.16], [-7.4, 2.21, 8.13], [-8.87, 3.41, 8.91], [-7.39, 1.0, 9.5], [-0.01, 4.55, 10.37], [-7.39, 3.74, 11.27], [-8.87, 1.45, 11.78], [-7.39, 2.29, 12.69], [0.0, 3.19, 13.59], [-7.39, 0.9, 14.08], [0.0, 0.0, 14.98], [-7.39, 3.69, 15.88], [0.0, 1.4, 16.38], [-7.39, 2.29, 17.27], [0.0, 3.19, 18.17], [-7.39, 0.9, 18.67], [0.0, 0.0, 19.57], [-7.4, 3.73, 20.47], [-0.02, 1.44, 20.97], [-7.4, 2.24, 21.84], [-8.86, 3.28, 22.74], [-7.4, 1.08, 23.29], [-8.88, 4.5, 24.09], [-7.4, 4.07, 25.14], [-7.5, 3.4, 48.9], [-7.5, 3.98, 47.61], [-8.72, 0.26, 47.39], [-6.28, 0.26, 47.38], [-7.51, 2.98, 46.48], [-0.38, 1.42, 45.62], [-5.77, 1.42, 45.61], [-1.08, 4.33, 45.02], [-5.07, 4.33, 45.0], [-7.51, 0.91, 44.94], [-3.08, 3.21, 43.67], [-0.67, 2.03, 43.7], [-5.49, 2.03, 43.68], [-1.29, 3.72, 43.1], [-4.85, 3.71, 43.08], [-7.51, 3.56, 42.11], [-3.06, 0.71, 41.98], [-1.86, 2.63, 41.17], [-4.31, 2.6, 41.17], [-3.07, 1.78, 40.98], [-7.5, 4.08, 40.74], [-8.74, 0.31, 40.54], [-6.29, 0.35, 40.55], [-7.49, 3.01, 39.74], [-3.09, 1.27, 39.61], [-0.41, 1.43, 38.67], [-5.73, 1.46, 38.62], [-1.03, 4.29, 38.11], [-5.23, 4.29, 38.05], [-7.53, 0.97, 38.06], [-3.09, 3.26, 36.77], [-0.79, 2.0, 36.77], [-5.47, 1.99, 36.72], [-1.29, 3.75, 36.21], [-4.85, 3.72, 36.16], [-7.51, 3.56, 35.22], [-3.06, 0.71, 35.1], [-1.86, 2.63, 34.28], [-4.31, 2.6, 34.28], [-3.07, 1.78, 34.09], [-7.5, 4.08, 33.85], [-8.74, 0.31, 33.65], [-6.29, 0.35, 33.66], [-7.49, 3.01, 32.85], [-3.07, 1.27, 32.72], [-0.41, 1.44, 31.76], [-5.73, 1.43, 31.73], [-1.0, 4.33, 31.15], [-5.15, 4.32, 31.12], [-7.51, 0.98, 31.14], [-3.06, 3.32, 29.9], [-0.67, 2.05, 29.85], [-5.45, 2.02, 29.82], [-1.3, 3.73, 29.23], [-4.81, 3.71, 29.21], [-3.04, 0.56, 28.05], [-1.81, 2.56, 27.53], [-4.27, 2.54, 27.5], [-3.04, 1.77, 27.17], [-3.01, 1.5, 25.77]], "largest_force_eV_per_A": 0.094}, "run_times": ["structure search with the learned potential PET-MAD and D3 (132 atoms): 615 s on 16 vCPUs (AMD EPYC).", "r²SCAN+rVV10 potentials and edges of a bulk crystal in our DFT code, 2 runs (6 to 20 atoms): 4 to 8 s each on 16 vCPUs (AMD EPYC).", "HSE06 band edges of a bulk crystal in our DFT code, 2 runs (6 to 20 atoms): 6 to 12 s each on 16 vCPUs (AMD EPYC, Intel Xeon).", "r²SCAN+rVV10 relaxation of a slab in our DFT code, 3 runs (60 to 132 atoms): 70 to 828 s each on 16 vCPUs (AMD EPYC).", "r²SCAN+rVV10 single point of a slab in our DFT code, 3 runs (60 to 132 atoms): 51 to 495 s each on 16 vCPUs (AMD EPYC, Intel Xeon)."]}